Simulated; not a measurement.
{"formula": "BaAg2In2", "space_group": "Pnma", "property": "plasma frequency and Fermi velocity", "method": {"name": "r²SCAN", "program": "The DFT code and BoltzTraP2 26.3.1", "known_error": "In our tests on 28 metals, its plasma frequencies missed the measured ones by 13% in the median and were mostly too high, most of all in the magnets Fe and FeSn, at 1.7 and 2.6 times the measured."}, "notes": ["BoltzTraP2 interpolated the bands from 3300 irreducible k-points. The sums over the Fermi surface are at 300 K, without spin–orbit coupling. The plasma frequency is Drude's, unscreened. All electrons are taken to have one mean free path λ, which isn't calculated. Correlations that make electrons heavier are left out."], "values": {"plasma_frequency_eV": 3.46, "rms_fermi_velocity_1e5_m_per_s": 4.51, "resistivity_times_mean_free_path_1e-16_ohm_m2": 20.4, "lowest_plasma_frequency_eV": 2.66, "highest_plasma_frequency_eV": 4.28, "resistivity_times_mean_free_path_along_best_axis_1e-16_ohm_m2": 13.6, "resistivity_times_mean_free_path_along_worst_axis_1e-16_ohm_m2": 32.5}, "structure": {"cell": {"a": 8.9, "b": 4.782, "c": 12.605}, "sites": [["Ba", "4c", 0.2203, 0.25, 0.168], ["Ag", "4c", 0.4145, 0.25, 0.4811], ["Ag", "4c", 0.4746, 0.25, 0.8368], ["In", "4c", 0.1045, 0.25, 0.4518], ["In", "4c", 0.1444, 0.25, 0.8601]], "relaxed_in": "r²SCAN", "starting_structure": "a guess, made by putting other elements into another crystal's structure, and relaxing or resizing it with learned potentials"}, "ground_state": {"method": "r²SCAN", "program": "dft", "energy_above_hull_meV_per_atom": 30, "magnetic_order": "none"}, "notes_on_the_results": {"notes": ["The plasma frequency is 4.28 eV along b, 3.24 along a and 2.66 along c, with a root mean square of 3.46. On their own k-mesh, these sums have 0.60 states per eV and atom at the Fermi level.", "The resistivity times λ is 13.6 × 10⁻¹⁶ Ω m² along b, 23.3 along a and 32.5 along c, with a harmonic mean of 20.4."]}, "run_times": {"this_property": ["r²SCAN single point with band energies, 16 runs (20 atoms, 96 k-points): from 36 s (bands at 204 k-points) to 4.2 min (bands at 320 k-points) on 16 vCPUs, summing to 27 min.", "BoltzTraP2, band interpolation and Boltzmann transport, 5 runs (20 atoms): from 3 s (10 bands, 36 irreducible k-points) to 9 s (11 bands, 1,232 irreducible k-points) on 4 vCPUs (Intel Xeon), summing to 24 s.", "BoltzTraP2, band interpolation and Boltzmann transport (20 atoms, 11 bands, 3,300 irreducible k-points): 35 s on 32 vCPUs (AMD EPYC).", "Together these used 7.6 vCPU-hours."]}}